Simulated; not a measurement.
{"material": "amorphous Si₄₄Ta₂₉Mg₂₇ oxide", "family": "silicate, aluminate and oxynitride glasses", "design": {"Al": 0, "Mg": 27, "Sr": 0, "La": 0, "Y": 0, "Sc": 0, "Ta": 29, "Ti": 0, "nitrogen": 0}, "nominal_atomic_percent": {"Si": 15.3, "Ta": 10.09, "Mg": 9.39, "O": 65.22}, "method": "One small cell of this glass, which a learned potential quenched from the melt. r²SCAN in the DFT code relaxed the atoms without spin, in a cell whose volume the potential had set, and HSE06 was run on the result. A gap lies between a cell's highest filled and lowest empty levels at Γ, so tail and defect states count. The formation energy is from the elements' crystals and O₂ and N₂ molecules, with no correction. The quench is many orders of magnitude faster than any real melt's, and the glass has no hydrogen or pores, so a deposited film may be denser or lighter. This composition may crystallise or unmix when it is really melted.", "check_against_measurements": "None of these values has been checked against measurements.", "atoms_in_the_cell": {"Mg": 7, "O": 51, "Si": 12, "Ta": 8}, "shows_crystalline_order": false, "formation_energy_ev_per_atom": -2.931, "r2scan_gap_ev": 3.538, "hse06_gap_ev": 4.708, "relaxation": {"converged": true, "steps": 9, "energy_change_ev": -0.221, "largest_force_left_ev_per_angstrom": 0.04}, "structure_from_the_learned_potential": {"cubic_cell_side_angstrom": 10.316, "positions_angstrom": {"Mg": [[6.651, 6.607, 0.383], [0.411, 7.511, 4.438], [2.959, 8.432, 9.099], [1.482, 6.72, 7.204], [4.355, 8.745, 1.405], [7.771, 1.306, 8.964], [4.612, 0.682, 9.228]], "O": [[0.459, 4.683, 1.262], [5.018, 3.174, 1.668], [7.225, 8.928, 3.436], [2.357, 1.684, 3.909], [1.059, 8.513, 8.063], [8.79, 2.899, 2.647], [3.909, 2.258, 8.463], [4.884, 7.889, 4.351], [8.849, 2.659, 10.015], [0.986, 0.198, 1.33], [4.357, 4.745, 7.425], [2.862, 6.565, 8.565], [4.38, 0.245, 4.793], [7.738, 4.774, 6.488], [9.394, 6.911, 7.554], [2.629, 9.398, 2.89], [5.455, 6.533, 9.104], [1.45, 5.01, 6.417], [0.687, 2.107, 7.947], [7.315, 2.756, 4.81], [6.66, 1.401, 2.641], [6.51, 10.237, 8.092], [2.488, 0.262, 6.272], [5.766, 7.407, 1.948], [4.316, 8.553, 7.136], [1.237, 4.403, 3.762], [10.135, 3.132, 5.483], [7.114, 6.471, 4.267], [6.044, 2.839, 7.132], [9.787, 5.817, 4.952], [4.366, 0.577, 1.602], [8.687, 0.622, 4.092], [2.557, 0.081, 9.072], [7.626, 8.002, 9.477], [6.21, 1.416, 10.295], [3.758, 2.703, 5.849], [3.981, 4.588, 10.018], [1.202, 6.81, 2.717], [2.625, 8.084, 0.682], [2.6, 2.562, 1.098], [2.061, 7.845, 5.468], [4.817, 9.015, 9.776], [10.221, 7.926, 0.304], [9.009, 8.347, 5.272], [9.548, 10.138, 8.777], [6.806, 7.546, 6.806], [8.441, 2.273, 7.183], [7.848, 5.19, 0.824], [3.022, 4.982, 2.01], [9.977, 8.842, 3.075], [10.256, 0.519, 6.247]], "Si": [[7.87, 1.913, 3.562], [7.367, 3.207, 6.342], [3.239, 1.324, 5.248], [0.55, 4.567, 5.219], [4.449, 3.129, 7.283], [1.486, 5.227, 2.418], [3.652, 3.828, 1.062], [5.645, 1.673, 1.44], [4.127, 5.615, 8.771], [6.259, 7.613, 3.483], [8.698, 9.323, 3.989], [9.991, 2.055, 6.66]], "Ta": [[1.147, 0.206, 7.865], [9.481, 8.256, 8.937], [6.006, 8.485, 8.311], [8.134, 6.55, 5.938], [1.129, 8.561, 1.679], [3.649, 8.837, 5.421], [9.064, 3.851, 1.027], [2.482, 0.956, 2.167]]}}, "structure_relaxed_by_dft": {"cubic_cell_side_angstrom": 10.316, "positions_angstrom": {"Mg": [[6.657, 6.557, 0.381], [0.429, 7.556, 4.464], [2.967, 8.446, 9.061], [1.511, 6.717, 7.192], [4.343, 8.723, 1.392], [7.83, 1.294, 9.005], [4.579, 0.698, 9.239]], "O": [[0.517, 4.692, 1.281], [5.032, 3.18, 1.583], [7.277, 8.908, 3.323], [2.218, 1.584, 3.931], [1.007, 8.532, 8.065], [8.786, 2.886, 2.629], [3.923, 2.257, 8.452], [4.941, 7.962, 4.357], [8.878, 2.675, 10.035], [1.029, 0.166, 1.315], [4.352, 4.738, 7.436], [2.883, 6.598, 8.533], [4.316, 0.283, 4.775], [7.705, 4.767, 6.446], [9.364, 6.924, 7.583], [2.694, 9.338, 2.839], [5.444, 6.506, 9.151], [1.511, 4.995, 6.464], [0.651, 2.108, 7.981], [7.316, 2.752, 4.771], [6.633, 1.398, 2.612], [6.628, 10.188, 8.083], [2.474, 0.218, 6.311], [5.743, 7.382, 1.947], [4.346, 8.614, 7.15], [1.247, 4.407, 3.812], [10.126, 3.185, 5.545], [7.129, 6.499, 4.267], [5.965, 2.796, 6.989], [9.843, 5.864, 5.037], [4.348, 0.581, 1.556], [8.672, 0.612, 4.047], [2.558, 0.094, 9.043], [7.624, 8.013, 9.507], [6.218, 1.384, 10.262], [3.592, 2.714, 5.862], [3.861, 4.58, 9.999], [1.242, 6.813, 2.74], [2.613, 8.06, 0.627], [2.592, 2.565, 1.188], [2.095, 7.871, 5.487], [4.823, 9.044, 9.757], [10.24, 7.902, 0.303], [8.973, 8.351, 5.25], [9.522, 10.152, 8.807], [6.81, 7.508, 6.848], [8.399, 2.277, 7.19], [7.893, 5.177, 0.834], [3.065, 4.985, 2.064], [10.026, 8.872, 3.079], [10.257, 0.551, 6.24]], "Si": [[7.857, 1.903, 3.527], [7.334, 3.199, 6.312], [3.148, 1.314, 5.261], [0.58, 4.596, 5.279], [4.391, 3.132, 7.251], [1.517, 5.216, 2.459], [3.632, 3.836, 1.065], [5.635, 1.676, 1.393], [4.121, 5.615, 8.774], [6.282, 7.62, 3.46], [8.713, 9.317, 3.955], [9.957, 2.067, 6.682]], "Ta": [[1.121, 0.233, 7.878], [9.485, 8.266, 8.954], [6.046, 8.494, 8.342], [8.144, 6.555, 5.944], [1.181, 8.517, 1.681], [3.685, 8.86, 5.436], [9.11, 3.858, 1.043], [2.485, 0.926, 2.188]]}}, "run_times": ["a learned potential's quench at 7 K/ps in LAMMPS, 4 melts to a run, 4 runs (397 to 399 atoms): 3,534 to 4,648 s each on 4 vCPUs (AMD EPYC).", "a learned potential's quench of 6 small cells in LAMMPS (80 atoms): 268 s on 4 vCPUs (AMD EPYC).", "r²SCAN relaxation, 6 runs (78 to 80 atoms): 56 to 125 s each on 16 vCPUs (Intel Xeon).", "r²SCAN single point, 6 runs (78 to 80 atoms): 6 to 19 s each on 16 vCPUs (AMD EPYC, Intel Xeon).", "HSE06 single point, 6 runs (78 to 80 atoms): 11 to 40 s each on 16 vCPUs (AMD EPYC, Intel Xeon)."]}